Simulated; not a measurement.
{"formula": "Mg2Pd2In", "space_group": "Fdd2", "property": "plasma frequency and Fermi velocity", "method": {"name": "r²SCAN", "program": "The DFT code and BoltzTraP2 26.3.1", "known_error": "In our tests on 28 metals, its plasma frequencies missed the measured ones by 13% in the median and were mostly too high, most of all in the magnets Fe and FeSn, at 1.7 and 2.6 times the measured."}, "notes": ["BoltzTraP2 interpolated the bands from 561 irreducible k-points. The sums over the Fermi surface are at 300 K, without spin–orbit coupling. The plasma frequency is Drude's, unscreened. All electrons are taken to have one mean free path λ, which isn't calculated. Correlations that make electrons heavier are left out."], "caution": "The crystal's structure or ground state is in some doubt; see the notes after the results.", "structure": {"cell": {"a": 9.899, "b": 13.768, "c": 5.261}, "sites": [["Mg", "16b", 0.0584, 0.2033, 0], ["Pd", "16b", 0.0628, 0.1142, 0.5462], ["In", "8a", 0, 0, 0.1513]], "relaxed_in": "r²SCAN", "starting_structure": "a guess, made by putting other elements into a known structure and scaling its cell"}, "values": {"plasma_frequency_eV": 4.6, "rms_fermi_velocity_1e5_m_per_s": 6.48, "resistivity_times_mean_free_path_1e-16_ohm_m2": 16.1, "lowest_plasma_frequency_eV": 3.97, "highest_plasma_frequency_eV": 5.19, "resistivity_times_mean_free_path_along_best_axis_1e-16_ohm_m2": 13.8, "resistivity_times_mean_free_path_along_worst_axis_1e-16_ohm_m2": 19.5}, "ground_state": {"method": "r²SCAN", "program": "dft", "energy_above_hull_meV_per_atom": 95, "magnetic_order": "none"}, "notes_on_the_results": {"notes": ["The plasma frequency is 5.19 eV along b, 4.57 along c and 3.97 along a, with a root mean square of 4.60. On their own k-mesh, these sums have 0.35 states per eV and atom at the Fermi level.", "The resistivity times λ is 13.8 × 10⁻¹⁶ Ω m² along b, 16.2 along c and 19.5 along a, with a harmonic mean of 16.1.", "The remaining notes are on the crystal's structure and ground state.", "The crystal's relaxation moved far from the starting structure.", "Another structure of this formula, one built by analogy with a form of Ca₂Pd₂In, in space group R-3m, lies 66 meV per atom below the crystal."]}, "run_times": {"this_property": ["r²SCAN single point with band energies, 5 runs (10 atoms, 240 k-points): from 12 s (bands at 90 k-points) to 58 s (bands at 561 k-points) on 16 vCPUs (Intel Xeon), summing to 2.5 min.", "BoltzTraP2, band interpolation and Boltzmann transport, 3 runs (10 atoms, 7 bands): from 8 s (90 irreducible k-points) to 8 s (561 irreducible k-points) on 4 vCPUs (AMD EPYC), summing to 24 s.", "Together these used 42 vCPU-minutes."]}}